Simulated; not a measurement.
{"formula": "Bi6Ti3MoO18", "space_group": "P1", "property": "orbital make-up of the electronic states", "method": {"name": "r²SCAN, with Löwdin's projections of the states", "program": "our DFT code", "known_error": "In our tests on 61 crystals, our DFT code and VASP agreed within 0.05 eV on a centre and 1 point on a share nine times in ten, but another choice of orbitals often changes a share by 10 to 60% of itself, and typically moves a centre by 0.1 eV, or by 0.3 for an early metal's d and 0.7 for a metal's p."}, "notes": ["Our DFT code projects the states on free atoms' orbitals, made orthogonal by Löwdin's method, and our own script averages over energy, so counts and shares are approximate.", "A shell's centre is the mean energy of the middle 80% of its filled states, over all its element's atoms, and its marks are the means around their 10% and 90% points. Its count includes its share of the bonds, so a formally empty shell has one too.", "What a shell has below the lowest energy that is counted, as in the 2s bands of N, O and F, is left out, so its count can be short.", "Energies are from the valence-band top, and states are counted down to −12 eV, or −17 for Bi 6s. A shell may have gaps between its marks, so its centre is a mean and needn't be a level. Weight in a distant band can pull a mark far out, and the centre too.", "The shares of the highest filled and the lowest empty state are means over any states that are degenerate with them. Those within 0.3 eV can differ, since a flatter band nearby can outweigh that state.", "The rest of the states lies in shells that aren't named, such as most elements' outer s, or in no orbital, as between the atoms. Most metals' empty p shells aren't projected on, so their neighbours' counts and shares take in part of that weight.", "These states are calculated without spin–orbit coupling, which would split Bi 6p."], "structure": {"cell": {"a": 5.38, "b": 5.434, "c": 12.857, "alpha": 90.22, "beta": 101.76, "gamma": 89.95}, "sites": [["Bi", "1a", 0, 0, 0], ["Bi", "1a", 0.0545, 0.4996, 0.2022], ["Bi", "1a", 0.2609, 0.5013, 0.5866], ["Bi", "1a", 0.4579, 0.5191, -0.0007], ["Bi", "1a", 0.5963, 0.0157, 0.2058], ["Bi", "1a", 0.7419, 0.0021, 0.591], ["Ti", "1a", 0.1697, 0.9506, 0.4245], ["Ti", "1a", 0.3489, 0.9668, 0.775], ["Ti", "1a", 0.6781, 0.4482, 0.4249], ["Mo", "1a", 0.8446, 0.455, 0.7784], ["O", "1a", 0.0402, 0.697, 0.7415], ["O", "1a", 0.0539, 0.9522, 0.2866], ["O", "1a", 0.1076, 0.2085, 0.7429], ["O", "1a", 0.2596, 0.7307, 0.1021], ["O", "1a", 0.2782, 0.2347, 0.1023], ["O", "1a", 0.3381, 0.9033, 0.6142], ["O", "1a", 0.3534, 0.9151, 0.917], ["O", "1a", 0.3848, 0.6358, 0.4396], ["O", "1a", 0.4783, 0.1362, 0.4416], ["O", "1a", 0.5641, 0.6299, 0.7829], ["O", "1a", 0.6479, 0.1406, 0.7822], ["O", "1a", 0.6567, 0.4332, 0.2865], ["O", "1a", 0.6953, 0.4066, 0.6119], ["O", "1a", 0.7635, 0.7346, 0.1023], ["O", "1a", 0.7818, 0.2368, 0.1035], ["O", "1a", 0.9192, 0.709, 0.4693], ["O", "1a", 0.9738, 0.21, 0.4705], ["O", "1a", 0.9813, 0.438, 0.918]], "relaxed_in": "r²SCAN", "starting_structure": "a guess, made by putting other elements into another crystal's structure, and relaxing or resizing it with learned potentials"}, "values": {"filled_shells": {"Bi 6s": {"electrons_per_atom": 1.8, "centre_eV": -8.0, "lower_mark_eV": -9.9, "upper_mark_eV": -0.9}, "Bi 6p": {"electrons_per_atom": 1.3, "centre_eV": -3.51, "lower_mark_eV": -5.2, "upper_mark_eV": -1.2}, "Ti 3d": {"electrons_per_atom": 2.0, "centre_eV": -3.05, "lower_mark_eV": -4.8, "upper_mark_eV": -1.3}, "Mo 4d": {"electrons_per_atom": 3.3, "centre_eV": -4.71, "lower_mark_eV": -5.6, "upper_mark_eV": -2.5}, "O 2p": {"electrons_per_atom": 4.9, "centre_eV": -2.51, "lower_mark_eV": -5.0, "upper_mark_eV": -0.7}}, "shares_within_0.3_eV_of_the_valence_band_top_percent": {"O 2p": 80, "Bi 6s": 12, "Bi 6p": 3, "Ti 3d": 2, "Mo 4d": 1, "the rest": 2}, "shares_within_0.3_eV_of_the_conduction_band_bottom_percent": {"Mo 4d": 52, "O 2p": 24, "Ti 3d": 15, "Bi 6p": 5, "the rest": 4}, "shares_of_the_highest_filled_state_percent": {"O 2p": 86, "Bi 6s": 8, "Bi 6p": 2, "Ti 3d": 1, "the rest": 3}, "shares_of_the_lowest_empty_state_percent": {"Mo 4d": 49, "O 2p": 25, "Ti 3d": 21, "Bi 6p": 3, "the rest": 2}}, "ground_state": {"method": "r²SCAN", "program": "our DFT code", "energy_above_hull_meV_per_atom": 5, "magnetic_order": "none"}, "notes_on_the_results": {"notes": ["The remaining notes are on the crystal's structure and ground state.", "Without spin–orbit coupling, a wide gap in r²SCAN of an oxide of Bi is typically within about 10% of the measured edge of absorption."]}, "run_times": {"this_property": ["Our DFT code, r²SCAN single point with density of states (28 atoms, 75 k-points, 550-point k-mesh for the density of states): 4.1 min on 16 vCPUs (AMD EPYC)."]}}